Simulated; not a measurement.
{"series": "Diffusion of Ru in place of Ti, with one Ti vacancy, along grain boundaries of TiSi2 (C54)", "what_changes": "the boundary", "about": "These values are gathered from the members' own records, and the series may have further members that aren't given here. A pair of members is compared in the methods that have both. The methods disagree on it if two put it in opposite orders, each by more than any stated margin, and it's otherwise too close to tell if one is within that margin. Signs are counted likewise. A percentage is null where the mean size is within the margin. Agreement between methods doesn't show that they're right.", "quantities": [{"quantity": "migration barrier in the easiest direction, in eV", "methods_and_checks": ["r²SCAN forms and saddles in the DFT code, from a learned potential's search, with the other methods as single points on those structures, scaled to their own lattices. They're at 0 K, with one defect in a small periodic cell. Each migration barrier counts from the lowest state in its own cell, so a boundary that binds the mover can have a higher one than the crystal and still carry more. A migration barrier leaves out the cost of forming the defect. Antisites weren't sought beside a guest, while one of the host's own defects stands for any small group that was found with that atom less or more. Too few measurements could be compared to pass or fail our migration barriers in conducting compounds. The mean error of r²SCAN was 1.56 eV for 3 loosely measured activation energies of guests in films of TiN (205% of their size, with all of ours too high). Such measurements disagree widely, and a film may have open gaps between its grains."], "members": [{"member": "(011) twin boundary", "r²SCAN": 4.12, "PBEsol": 4.21, "RPBE": 3.79}, {"member": "(131) twin boundary", "note": "For Ru in place of Ti, with one Ti vacancy, at the boundary: in this narrow cell it can travel through its periodic image, by a closed row of displaced atoms or by leaving a part of itself behind, which is no lone defect's route. Such forms, and the hops whose proposed paths do so, were set aside. At the boundary a lone Ti vacancy's lowest route passes through antisites in r²SCAN. Those weren't sought systematically beside the guest, so the guest's barrier may be too high, and its values don't compare with that vacancy's.", "r²SCAN": 4.13, "PBEsol": 4.06, "RPBE": 3.77}, {"member": "(113) twin boundary", "note": "At the boundary a lone Ti vacancy's lowest route passes through antisites in r²SCAN. Those weren't sought systematically beside the guest, so the guest's barrier may be too high, and its values don't compare with that vacancy's.", "r²SCAN": 3.23, "PBEsol": 3.28, "RPBE": 2.95}], "agreement": {"margin": 0.05, "all methods": {"on_each_member's_sign": {"agree": 3, "disagree": 0}, "on_each_pair's_order": {"agree": 2, "disagree": 0, "too_close_to_tell": 1}}, "PBEsol against r²SCAN": {"on_each_member's_sign": {"agree": 3, "disagree": 0}, "on_each_pair's_order": {"agree": 2, "disagree": 0, "too_close_to_tell": 1}, "mean_difference": 0.0233, "mean_absolute_difference_as_percent_of_the_mean_size": 1.8, "mean_absolute_difference_in_changes_between_members_as_percent_of_their_mean_size": 17.8}, "RPBE against r²SCAN": {"on_each_member's_sign": {"agree": 3, "disagree": 0}, "on_each_pair's_order": {"agree": 2, "disagree": 0, "too_close_to_tell": 1}, "mean_difference": -0.323, "mean_absolute_difference_as_percent_of_the_mean_size": 8.4, "mean_absolute_difference_in_changes_between_members_as_percent_of_their_mean_size": 8.9}}}, {"quantity": "segregation energy of the lowest state, in eV (negative where it's bound)", "methods_and_checks": ["r²SCAN forms and saddles in the DFT code, from a learned potential's search, with the other methods as single points on those structures, scaled to their own lattices. They're at 0 K, with one defect in a small periodic cell. Each migration barrier counts from the lowest state in its own cell, so a boundary that binds the mover can have a higher one than the crystal and still carry more. A migration barrier leaves out the cost of forming the defect. Antisites weren't sought beside a guest, while one of the host's own defects stands for any small group that was found with that atom less or more. Too few measurements could be compared to pass or fail our migration barriers in conducting compounds. The mean error of r²SCAN was 1.56 eV for 3 loosely measured activation energies of guests in films of TiN (205% of their size, with all of ours too high). Such measurements disagree widely, and a film may have open gaps between its grains. "], "members": [{"member": "(011) twin boundary", "r²SCAN": -0.39, "PBEsol": -0.28, "RPBE": -0.31}, {"member": "(131) twin boundary", "note": "For Ru in place of Ti, with one Ti vacancy, at the boundary: in this narrow cell it can travel through its periodic image, by a closed row of displaced atoms or by leaving a part of itself behind, which is no lone defect's route. Such forms, and the hops whose proposed paths do so, were set aside. At the boundary a lone Ti vacancy's lowest route passes through antisites in r²SCAN. Those weren't sought systematically beside the guest, so the guest's barrier may be too high, and its values don't compare with that vacancy's.", "r²SCAN": -1.09, "PBEsol": -1.01, "RPBE": -0.98}, {"member": "(113) twin boundary", "note": "At the boundary a lone Ti vacancy's lowest route passes through antisites in r²SCAN. Those weren't sought systematically beside the guest, so the guest's barrier may be too high, and its values don't compare with that vacancy's.", "r²SCAN": -2.49, "PBEsol": -2.39, "RPBE": -2.23}], "agreement": {"margin": 0.05, "all methods": {"on_each_member's_sign": {"agree": 3, "disagree": 0}, "on_each_pair's_order": {"agree": 3, "disagree": 0}}, "PBEsol against r²SCAN": {"on_each_member's_sign": {"agree": 3, "disagree": 0}, "on_each_pair's_order": {"agree": 3, "disagree": 0}, "mean_difference": 0.0967, "mean_absolute_difference_as_percent_of_the_mean_size": 7.3, "mean_absolute_difference_in_changes_between_members_as_percent_of_their_mean_size": 1.4}, "RPBE against r²SCAN": {"on_each_member's_sign": {"agree": 3, "disagree": 0}, "on_each_pair's_order": {"agree": 3, "disagree": 0}, "mean_difference": 0.15, "mean_absolute_difference_as_percent_of_the_mean_size": 11.3, "mean_absolute_difference_in_changes_between_members_as_percent_of_their_mean_size": 8.6}}}, {"quantity": "migration barrier in the easiest direction less the perfect crystal's, in eV", "methods_and_checks": ["r²SCAN forms and saddles in the DFT code, from a learned potential's search, with the other methods as single points on those structures, scaled to their own lattices. They're at 0 K, with one defect in a small periodic cell. Each migration barrier counts from the lowest state in its own cell, so a boundary that binds the mover can have a higher one than the crystal and still carry more. A migration barrier leaves out the cost of forming the defect. Antisites weren't sought beside a guest, while one of the host's own defects stands for any small group that was found with that atom less or more. Too few measurements could be compared to pass or fail our migration barriers in conducting compounds. The mean error of r²SCAN was 1.56 eV for 3 loosely measured activation energies of guests in films of TiN (205% of their size, with all of ours too high). Such measurements disagree widely, and a film may have open gaps between its grains."], "members": [{"member": "(011) twin boundary", "r²SCAN": -0.1, "PBEsol": 0.0, "RPBE": -0.11}, {"member": "(131) twin boundary", "note": "For Ru in place of Ti, with one Ti vacancy, at the boundary: in this narrow cell it can travel through its periodic image, by a closed row of displaced atoms or by leaving a part of itself behind, which is no lone defect's route. Such forms, and the hops whose proposed paths do so, were set aside. At the boundary a lone Ti vacancy's lowest route passes through antisites in r²SCAN. Those weren't sought systematically beside the guest, so the guest's barrier may be too high, and its values don't compare with that vacancy's.", "r²SCAN": -0.08, "PBEsol": -0.15, "RPBE": -0.13}, {"member": "(113) twin boundary", "note": "At the boundary a lone Ti vacancy's lowest route passes through antisites in r²SCAN. Those weren't sought systematically beside the guest, so the guest's barrier may be too high, and its values don't compare with that vacancy's.", "r²SCAN": -0.98, "PBEsol": -0.93, "RPBE": -0.96}], "agreement": {"margin": 0.05, "all methods": {"on_each_member's_sign": {"agree": 2, "disagree": 0, "too_close_to_tell": 1}, "on_each_pair's_order": {"agree": 2, "disagree": 0, "too_close_to_tell": 1}}, "PBEsol against r²SCAN": {"on_each_member's_sign": {"agree": 2, "disagree": 0, "too_close_to_tell": 1}, "on_each_pair's_order": {"agree": 2, "disagree": 0, "too_close_to_tell": 1}, "mean_difference": 0.0267, "mean_absolute_difference_as_percent_of_the_mean_size": 19.0, "mean_absolute_difference_in_changes_between_members_as_percent_of_their_mean_size": 18.9}, "RPBE against r²SCAN": {"on_each_member's_sign": {"agree": 3, "disagree": 0}, "on_each_pair's_order": {"agree": 2, "disagree": 0, "too_close_to_tell": 1}, "mean_difference": -0.0133, "mean_absolute_difference_as_percent_of_the_mean_size": 6.9, "mean_absolute_difference_in_changes_between_members_as_percent_of_their_mean_size": 7.8}}}, {"quantity": "activation energy of that mover's dilute flux in the easiest direction less the perfect crystal's, in eV (with the segregation energy counted)", "methods_and_checks": ["r²SCAN forms and saddles in the DFT code, from a learned potential's search, with the other methods as single points on those structures, scaled to their own lattices. They're at 0 K, with one defect in a small periodic cell. Each migration barrier counts from the lowest state in its own cell, so a boundary that binds the mover can have a higher one than the crystal and still carry more. A migration barrier leaves out the cost of forming the defect. Antisites weren't sought beside a guest, while one of the host's own defects stands for any small group that was found with that atom less or more. Too few measurements could be compared to pass or fail our migration barriers in conducting compounds. The mean error of r²SCAN was 1.56 eV for 3 loosely measured activation energies of guests in films of TiN (205% of their size, with all of ours too high). Such measurements disagree widely, and a film may have open gaps between its grains. "], "members": [{"member": "(011) twin boundary", "r²SCAN": -0.48, "PBEsol": -0.28, "RPBE": -0.42}, {"member": "(131) twin boundary", "note": "For Ru in place of Ti, with one Ti vacancy, at the boundary: in this narrow cell it can travel through its periodic image, by a closed row of displaced atoms or by leaving a part of itself behind, which is no lone defect's route. Such forms, and the hops whose proposed paths do so, were set aside. At the boundary a lone Ti vacancy's lowest route passes through antisites in r²SCAN. Those weren't sought systematically beside the guest, so the guest's barrier may be too high, and its values don't compare with that vacancy's.", "r²SCAN": -1.17, "PBEsol": -1.16, "RPBE": -1.11}, {"member": "(113) twin boundary", "note": "At the boundary a lone Ti vacancy's lowest route passes through antisites in r²SCAN. Those weren't sought systematically beside the guest, so the guest's barrier may be too high, and its values don't compare with that vacancy's.", "r²SCAN": -3.47, "PBEsol": -3.32, "RPBE": -3.19}], "agreement": {"margin": 0.05, "all methods": {"on_each_member's_sign": {"agree": 3, "disagree": 0}, "on_each_pair's_order": {"agree": 3, "disagree": 0}}, "PBEsol against r²SCAN": {"on_each_member's_sign": {"agree": 3, "disagree": 0}, "on_each_pair's_order": {"agree": 3, "disagree": 0}, "mean_difference": 0.12, "mean_absolute_difference_as_percent_of_the_mean_size": 7.0, "mean_absolute_difference_in_changes_between_members_as_percent_of_their_mean_size": 6.4}, "RPBE against r²SCAN": {"on_each_member's_sign": {"agree": 3, "disagree": 0}, "on_each_pair's_order": {"agree": 3, "disagree": 0}, "mean_difference": 0.133, "mean_absolute_difference_as_percent_of_the_mean_size": 7.8, "mean_absolute_difference_in_changes_between_members_as_percent_of_their_mean_size": 7.4}}}]}